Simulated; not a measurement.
{"material": "P6/mmm ZrB₂(10-11) on P2₁3 ZrOS(110)", "family": "metals on semiconductors and insulators", "design": {"substrate": "ZrOS", "film": "ZrB2", "fit": 1}, "method": "One abrupt interface between two stoichiometric slabs in vacuum, at 0 K, with the film strained to the substrate. Indices are on the axes of each space group's standard setting. Each crystal was relaxed beforehand in r²SCAN+rVV10 in VASP. The learned potential PET-MAD ranked its faces and endings, and with D3 chose the arrangement, and but for magnetic metals and some other magnets set the film's thinning and inner displacements and each slab's far face, which DFT holds as they are. r²SCAN+rVV10 in our DFT code (PAW, 480 eV, dipole correction) relaxed up to 6 Å on each side of the interface, and the same atoms of each slab alone, for up to three pairs of endings. The values are those of the pair with the highest work of separation less the cost of its two cuts, which is the potential's less what the bare slabs gain in DFT. Band edges are those of the unstrained bulk crystals in HSE06, plus any spin–orbit shift from r²SCAN in VASP, lined up by the atoms' potentials in each slab's middle, and followed to the interface along any field there.", "check_against_measurements": {"summary": "The barriers were compared with published measurements on 249 pairs, whatever face was measured and with a pair's two barriers related by its measured gap, and were 0.45 eV off for electrons and 0.53 for holes (root mean square), with the largest misses on wide gaps. Their differences between two substrates under one metal beat predicting none, though for electrons only narrowly without the gaps of over 5 eV, but those between two metals on one substrate didn't: they were 0.44 eV off against 0.38, though 70% of those measured at 0.2 eV or more had the right sign. The works were compared with those of 62 pairs, mostly from liquid drops on ceramics or glass and then raised by 28% (the median by which the solid metals' calculated surface energies exceed their liquids' measured surface tensions), and were 0.76 J/m² too high on average, most of all on nitrides, SiC and diamond, and their differences were worse than predicting none (1.04 against 0.54 J/m²). The dipole is unchecked. Where two metals' barriers were calculated to differ by 0.65 eV or more, the measured difference was typically a third of that, so a ranking of metals is the calculation's, and may not hold in real contacts. The 25 electron barriers that were calculated at 0.6 eV or less, with 1.5 eV or more for holes, were 0.5 eV too low on average. About a fifth of the library was added after this comparison: most of its magnets, ordered alloys and semimetals, every crystal of over 24 atoms, and those with Pr, Nd or a noble gas. Eleven electron barriers with those metals, seven of them Cr's, were then 0.77 eV off, or 0.43 without Cr on BN, which was 2.2 eV too low. Three more were stopped unfinished.", "properties": {"electron barrier": {"bar": "missed, with an error in a change of substrate of 0.63 eV, against a bar of 0.40 and 1.31 for predicting no change", "least_change_taken_as_resolved": "0.65 eV"}, "hole barrier": {"bar": "missed, with an error in a change of substrate of 0.80 eV, against a bar of 0.40 and 1.71 for predicting no change", "least_change_taken_as_resolved": "0.8 eV"}}, "failed": {"a barrier's change between two metals on one substrate": "an error of 0.44 eV, against a bar of 0.40 and 0.38 for predicting no change", "work of separation": "an error in a change of 1.04 J/m², against a bar of 0.45 and 0.54 for predicting no change"}}, "known_limit": "Against measurements of liquid metals on crystals with a gap, this method's works of separation did worse than predicting no change. They are those of ideal, clean faces, and can be many times the measured ones, above all on diamond, SiC and nitrides.", "warnings": ["Nothing tests how far the two crystals would react in time, or whether this interface could be grown. Other faces, endings or oxygen contents can give very different values."], "substrate": {"formula": "ZrOS", "space_group": "P2_13", "lattice_lengths_A": [5.708, 5.708, 5.708], "face": "(110)", "cells_in_the_ending": 1, "outer_planes_before_relaxing": "S, ZrOS at 0.7 Å, ZrO at 1.3 Å, ZrO at 2.0 Å", "on_the_relaxed_bare_face": "each element's outermost atom lies at a depth of 0.0 Å for S, 0.8 Å for O and 1.0 Å for Zr", "hse06_gap_eV": 3.48, "r2scan_rvv10_gap_without_spin_orbit_coupling_eV": 2.82, "spin_orbit_coupling_included": true, "bare_ionisation_energy_eV": 7.02, "bare_electron_affinity_eV": 3.53}, "film": {"formula": "ZrB2", "space_group": "P6/mmm", "lattice_lengths_A": [3.165, 3.165, 3.547], "face": "(10-11)", "cells_in_the_ending": 1, "outer_planes_before_relaxing": "B, Zr at 0.4 Å, B at 0.7 Å, B at 2.2 Å", "on_the_relaxed_bare_face": "each element's outermost atom lies at a depth of 0.0 Å for B and 0.2 Å for Zr", "note": "The lattice lengths are the unstrained crystal's, and the bare levels the strained film's.", "bare_work_function_eV": 4.2}, "fit": "6 cells of ZrB₂(10-11) on 2 of ZrOS(110), with [1-210] along [1-11], in 92.2 Å² and 228 atoms; the film is strained by +4.1% and +4.0% in the plane and −0.8% along its normal", "values": {"electron_barrier_eV": 1.04, "hole_barrier_eV": 2.44, "work_of_separation_J_per_m2": 1.7, "shortest_distance_across_A": 1.92, "interface_dipole_eV": -0.37}, "standard_errors": {}, "definitions": {"electron_barrier_eV": "The substrate's conduction edge less the Fermi level.", "hole_barrier_eV": "The Fermi level less the substrate's valence edge.", "work_of_separation_J_per_m2": "The energy to part the interface into two relaxed slabs, with the film still strained.", "shortest_distance_across_A": "The shortest distance between an atom of the substrate and one of the film.", "interface_dipole_eV": "How far joining raises the film's levels against the substrate's, from where a common vacuum level puts them."}, "search": ["the learned potential PET-MAD, with D3's dispersion, relaxed 32 placings, and has a work of separation of 1.99 J/m² for this one", "ZrOS ends, before relaxing and in one cell of its face, in S, ZrOS at 0.7 Å, ZrO at 1.3 Å, ZrO at 2.0 Å", "ZrB₂ ends, before relaxing and in one cell of its face, in B, Zr at 0.4 Å, B at 0.7 Å, B at 2.2 Å"], "other_endings": [], "bonding": "shortest distance across 1.92 Å (B–S, the film's atom first); contacts within 1.17 times their covalent radii and 0.7 Å of both atoms' shortest: B–S 2.2 per nm² at 1.92–1.95 Å, B–Zr 3.3 per nm² at 2.38–2.74 Å, Zr–S 4.3 per nm² at 2.55–2.63 Å", "structure": {"cell_A": [[5.708, 8.072, 0.0], [-5.708, 8.072, 0.0], [0.0, 0.0, 46.08]], "symbols": "S Zr O S Zr O O Zr Zr O S S S Zr O S Zr O O Zr Zr O S S S Zr O S Zr O O Zr Zr O S S S Zr O S Zr O O Zr Zr O S S S Zr O S Zr O O Zr Zr O S S S Zr O S Zr O O Zr Zr O S S S Zr O S Zr O O Zr Zr O S S S Zr O S Zr O O Zr Zr O S S S Zr O S Zr O O Zr Zr O S S S Zr O S Zr O O Zr Zr O S S B Zr B B Zr B B Zr B B Zr B B Zr B B Zr B B Zr B B Zr B B Zr B B Zr B B Zr B B Zr B B Zr B B Zr B B Zr B B Zr B B Zr B B Zr B B Zr B B Zr B B Zr B B Zr B B Zr B B Zr B B Zr B B Zr B B Zr B B Zr B B Zr B B Zr B B Zr B B Zr B B Zr B B Zr B B Zr B B Zr B", "substrate_atoms": 120, "positions_from_the_learned_potential_A": [[-0.58, 14.38, 6.86], [-0.98, 8.59, 7.88], [2.35, 5.16, 7.63], [0.27, 2.59, 7.35], [-1.86, 12.12, 8.19], [-2.5, 10.06, 8.17], [0.64, 8.05, 8.9], [1.07, 5.97, 8.9], [-3.89, 9.58, 9.6], [-0.54, 12.88, 9.56], [3.31, 7.42, 9.65], [2.39, 4.02, 10.3], [-0.5, 10.1, 10.9], [-1.0, 12.71, 11.61], [-3.4, 9.34, 11.62], [0.48, 6.72, 11.61], [-1.83, 8.07, 12.19], [3.39, 6.05, 12.38], [0.54, 4.04, 12.87], [1.02, 2.02, 13.06], [1.83, 5.48, 13.63], [-0.54, 8.84, 13.63], [-2.38, 11.44, 13.63], [-3.33, 8.07, 14.3], [-0.47, 14.13, 14.98], [-1.02, 8.64, 15.65], [2.31, 5.29, 15.65], [0.47, 2.69, 15.65], [-1.83, 12.11, 16.22], [-2.31, 10.09, 16.41], [-5.17, 8.07, 16.9], [1.02, 6.05, 17.1], [-3.88, 9.52, 17.67], [-0.54, 12.87, 17.67], [3.33, 7.4, 17.67], [2.38, 4.04, 18.34], [-0.47, 10.09, 19.02], [-1.02, 12.68, 19.69], [-3.39, 9.33, 19.69], [0.47, 6.72, 19.69], [-1.83, 8.07, 20.26], [3.39, 6.05, 20.45], [0.54, 4.04, 20.94], [1.02, 2.03, 21.09], [1.82, 5.49, 21.65], [-0.56, 8.84, 21.7], [-2.37, 11.42, 21.67], [-3.37, 8.08, 22.44], [-0.52, 14.25, 22.9], [-1.08, 8.65, 23.67], [2.26, 5.26, 23.68], [0.49, 2.74, 23.72], [-1.75, 12.15, 24.13], [-2.23, 10.12, 24.62], [-5.4, 8.21, 25.09], [0.92, 6.04, 25.06], [-3.93, 9.55, 25.65], [-0.52, 12.9, 25.45], [3.23, 7.38, 25.7], [2.54, 4.3, 26.4], [-0.58, 6.31, 6.86], [4.73, 8.59, 7.88], [-3.36, 5.16, 7.63], [0.27, 10.66, 7.35], [-1.86, 4.04, 8.19], [3.21, 10.06, 8.17], [-5.07, 8.05, 8.9], [1.07, 14.04, 8.9], [1.82, 9.58, 9.6], [-0.54, 4.8, 9.56], [-2.39, 7.42, 9.65], [2.39, 12.09, 10.3], [-0.5, 2.03, 10.9], [-1.0, 4.63, 11.61], [2.31, 9.34, 11.62], [0.48, 14.79, 11.61], [3.88, 8.07, 12.19], [-2.31, 6.05, 12.38], [0.54, 12.11, 12.87], [1.02, 10.09, 13.06], [-3.88, 5.48, 13.63], [-0.54, 0.76, 13.63], [3.33, 11.44, 13.63], [2.38, 8.07, 14.3], [-0.47, 6.05, 14.98], [4.69, 8.64, 15.65], [-3.39, 5.29, 15.65], [0.47, 10.76, 15.65], [-1.83, 4.04, 16.22], [3.39, 10.09, 16.41], [0.54, 8.07, 16.9], [1.02, 14.13, 17.1], [1.83, 9.52, 17.67], [-0.54, 4.8, 17.67], [-2.38, 7.4, 17.67], [2.38, 12.11, 18.34], [-0.47, 2.02, 19.02], [-1.02, 4.61, 19.69], [2.31, 9.33, 19.69], [0.47, 14.8, 19.69], [3.88, 8.07, 20.26], [-2.31, 6.05, 20.45], [0.54, 12.11, 20.94], [1.02, 10.09, 21.11], [1.83, 13.56, 21.7], [-0.57, 0.84, 21.7], [3.33, 11.44, 21.76], [2.35, 8.09, 22.41], [-0.55, 6.07, 22.98], [4.59, 8.77, 23.68], [-3.48, 5.25, 23.8], [0.5, 10.67, 23.72], [-1.8, 4.09, 24.29], [3.47, 10.17, 24.74], [0.33, 8.02, 25.05], [0.82, 14.25, 25.03], [1.73, 9.35, 25.8], [-0.53, 4.78, 25.68], [-2.61, 7.34, 25.89], [1.78, 11.84, 26.51], [-2.09, 12.36, 39.22], [-1.42, 9.87, 38.97], [2.16, 3.3, 38.76], [1.19, 3.99, 37.23], [-1.9, 12.23, 36.82], [-1.2, 9.71, 36.51], [-2.13, 10.38, 35.06], [1.43, 3.82, 34.71], [-1.66, 12.06, 34.35], [3.11, 4.65, 32.92], [-1.88, 10.2, 32.56], [1.68, 3.64, 32.19], [-0.21, 11.03, 30.76], [-2.38, 12.55, 30.42], [-1.64, 10.02, 30.06], [-2.56, 10.66, 28.64], [0.0, 10.9, 28.3], [-2.1, 12.32, 28.01], [0.76, 8.33, 39.22], [1.43, 5.83, 38.97], [-0.7, 7.34, 38.76], [-1.67, 8.02, 37.23], [0.95, 8.19, 36.82], [1.66, 5.68, 36.51], [0.72, 6.34, 35.06], [-1.43, 7.86, 34.71], [1.2, 8.02, 34.35], [0.25, 8.69, 32.92], [0.98, 6.16, 32.55], [-1.17, 7.69, 32.21], [2.65, 6.99, 30.74], [0.51, 8.51, 30.41], [1.22, 6.0, 30.02], [0.24, 6.67, 28.51], [2.86, 6.89, 28.22], [0.72, 8.43, 27.98], [-3.99, 9.67, 39.22], [-3.32, 7.18, 38.97], [0.26, 0.61, 38.76], [-0.71, 1.3, 37.23], [-3.8, 9.54, 36.82], [-3.1, 7.02, 36.51], [-4.04, 7.68, 35.06], [-0.48, 1.13, 34.71], [-3.56, 9.37, 34.35], [1.2, 1.96, 32.92], [-3.78, 7.51, 32.56], [-0.22, 0.95, 32.2], [-2.1, 8.34, 30.77], [-4.26, 9.86, 30.42], [-3.53, 7.36, 30.08], [-4.54, 8.02, 28.61], [-1.93, 8.18, 28.26], [-4.04, 9.7, 28.02], [-1.14, 5.63, 39.22], [-0.47, 3.14, 38.97], [-2.6, 4.65, 38.76], [-3.57, 5.33, 37.23], [-0.95, 5.5, 36.82], [-0.24, 2.99, 36.51], [-1.18, 3.65, 35.06], [-3.33, 5.17, 34.71], [-0.71, 5.33, 34.35], [-1.65, 6.0, 32.92], [-0.93, 3.46, 32.56], [-3.08, 4.98, 32.2], [0.74, 4.3, 30.75], [-1.4, 5.84, 30.48], [-0.71, 3.28, 30.05], [-1.63, 3.99, 28.6], [0.83, 4.16, 28.26], [-1.17, 5.65, 28.15], [-0.19, 15.05, 39.22], [0.48, 12.56, 38.97], [4.06, 6.0, 38.76], [3.09, 6.68, 37.23], [0.0, 14.92, 36.82], [0.71, 12.4, 36.51], [-0.23, 13.07, 35.06], [3.33, 6.51, 34.71], [0.25, 14.75, 34.35], [5.01, 7.34, 32.92], [0.02, 12.88, 32.56], [3.58, 6.33, 32.19], [1.69, 13.73, 30.76], [-0.45, 15.23, 30.44], [0.25, 12.71, 30.03], [-0.71, 13.41, 28.56], [-3.8, 5.59, 28.32], [-0.15, 15.02, 28.07], [2.67, 11.02, 39.22], [3.34, 8.53, 38.97], [1.21, 10.03, 38.76], [0.24, 10.72, 37.23], [2.86, 10.88, 36.82], [3.56, 8.37, 36.51], [2.62, 9.03, 35.06], [0.47, 10.55, 34.71], [3.1, 10.71, 34.35], [2.16, 11.38, 32.92], [2.88, 8.85, 32.55], [0.73, 10.37, 32.2], [4.55, 9.68, 30.74], [2.4, 11.21, 30.42], [3.13, 8.68, 30.02], [2.17, 9.37, 28.55], [-0.94, 1.44, 28.27], [2.73, 11.03, 27.98]], "relaxed_positions_A": [[-0.58, 14.38, 6.86], [-0.98, 8.59, 7.88], [2.35, 5.16, 7.63], [0.27, 2.59, 7.35], [-1.86, 12.12, 8.19], [-2.5, 10.06, 8.17], [0.64, 8.05, 8.9], [1.07, 5.97, 8.9], [-3.89, 9.58, 9.6], [-0.54, 12.88, 9.56], [3.31, 7.42, 9.65], [2.39, 4.02, 10.3], [-0.5, 10.1, 10.9], [-1.0, 12.71, 11.61], [-3.4, 9.34, 11.62], [0.48, 6.72, 11.61], [-1.83, 8.07, 12.19], [3.39, 6.05, 12.38], [0.54, 4.04, 12.87], [1.02, 2.02, 13.06], [1.83, 5.48, 13.63], [-0.54, 8.84, 13.63], [-2.38, 11.44, 13.63], [-3.33, 8.07, 14.3], [-0.47, 14.13, 14.98], [-1.02, 8.64, 15.65], [2.31, 5.29, 15.65], [0.47, 2.69, 15.65], [-1.83, 12.11, 16.22], [-2.31, 10.09, 16.41], [-5.17, 8.07, 16.9], [1.02, 6.05, 17.1], [-3.88, 9.52, 17.67], [-0.54, 12.87, 17.67], [3.33, 7.4, 17.67], [2.38, 4.04, 18.34], [-0.47, 10.09, 19.02], [-1.02, 12.68, 19.69], [-3.39, 9.33, 19.69], [0.47, 6.72, 19.69], [-1.83, 8.07, 20.26], [3.39, 6.05, 20.45], [0.54, 4.04, 20.94], [1.02, 2.02, 21.12], [1.83, 5.48, 21.68], [-0.55, 8.83, 21.69], [-2.37, 11.42, 21.66], [-3.35, 8.08, 22.41], [-0.49, 14.24, 22.93], [-1.04, 8.64, 23.7], [2.29, 5.24, 23.67], [0.49, 2.72, 23.71], [-1.71, 12.14, 24.18], [-2.21, 10.12, 24.57], [-5.34, 8.22, 25.1], [0.96, 6.01, 25.07], [-3.87, 9.56, 25.68], [-0.48, 12.88, 25.49], [3.27, 7.33, 25.68], [2.57, 4.26, 26.39], [-0.58, 6.31, 6.86], [4.73, 8.59, 7.88], [-3.36, 5.16, 7.63], [0.27, 10.66, 7.35], [-1.86, 4.04, 8.19], [3.21, 10.06, 8.17], [-5.07, 8.05, 8.9], [1.07, 14.04, 8.9], [1.82, 9.58, 9.6], [-0.54, 4.8, 9.56], [-2.39, 7.42, 9.65], [2.39, 12.09, 10.3], [-0.5, 2.03, 10.9], [-1.0, 4.63, 11.61], [2.31, 9.34, 11.62], [0.48, 14.79, 11.61], [3.88, 8.07, 12.19], [-2.31, 6.05, 12.38], [0.54, 12.11, 12.87], [1.02, 10.09, 13.06], [-3.88, 5.48, 13.63], [-0.54, 0.76, 13.63], [3.33, 11.44, 13.63], [2.38, 8.07, 14.3], [-0.47, 6.05, 14.98], [4.69, 8.64, 15.65], [-3.39, 5.29, 15.65], [0.47, 10.76, 15.65], [-1.83, 4.04, 16.22], [3.39, 10.09, 16.41], [0.54, 8.07, 16.9], [1.02, 14.13, 17.1], [1.83, 9.52, 17.67], [-0.54, 4.8, 17.67], [-2.38, 7.4, 17.67], [2.38, 12.11, 18.34], [-0.47, 2.02, 19.02], [-1.02, 4.61, 19.69], [2.31, 9.33, 19.69], [0.47, 14.8, 19.69], [3.88, 8.07, 20.26], [-2.31, 6.05, 20.45], [0.54, 12.11, 20.94], [1.02, 10.09, 21.14], [1.84, 13.55, 21.75], [-0.57, 0.83, 21.69], [3.32, 11.44, 21.75], [2.36, 8.08, 22.39], [-0.53, 6.05, 22.98], [4.61, 8.75, 23.72], [-3.47, 5.26, 23.82], [0.53, 10.66, 23.72], [-1.82, 4.06, 24.35], [3.49, 10.13, 24.71], [0.39, 7.99, 25.03], [0.85, 14.26, 25.12], [1.75, 9.31, 25.89], [-0.52, 4.77, 25.65], [-2.55, 7.38, 25.87], [1.87, 11.82, 26.52], [-2.05, 12.38, 39.26], [-1.38, 9.88, 39.0], [2.2, 3.32, 38.8], [1.23, 4.0, 37.26], [-1.86, 12.24, 36.85], [-1.16, 9.73, 36.54], [-2.09, 10.39, 35.09], [1.47, 3.84, 34.74], [-1.62, 12.07, 34.38], [3.15, 4.66, 32.95], [-1.84, 10.21, 32.6], [1.72, 3.66, 32.23], [-0.17, 11.04, 30.79], [-2.33, 12.58, 30.43], [-1.6, 10.03, 30.09], [-2.52, 10.68, 28.66], [0.03, 10.9, 28.33], [-2.05, 12.3, 28.01], [0.8, 8.34, 39.26], [1.47, 5.85, 39.0], [-0.65, 7.35, 38.8], [-1.62, 8.04, 37.26], [1.0, 8.2, 36.85], [1.7, 5.69, 36.54], [0.76, 6.35, 35.09], [-1.39, 7.87, 34.74], [1.24, 8.03, 34.38], [0.29, 8.7, 32.95], [1.02, 6.17, 32.59], [-1.13, 7.7, 32.24], [2.69, 7.01, 30.76], [0.55, 8.53, 30.43], [1.26, 6.01, 30.04], [0.28, 6.68, 28.56], [2.9, 6.93, 28.24], [0.78, 8.44, 28.0], [-3.95, 9.68, 39.26], [-3.28, 7.19, 39.0], [0.3, 0.63, 38.8], [-0.67, 1.31, 37.26], [-3.76, 9.55, 36.85], [-3.06, 7.04, 36.54], [-4.0, 7.7, 35.09], [-0.44, 1.14, 34.74], [-3.52, 9.38, 34.38], [1.25, 1.97, 32.95], [-3.74, 7.52, 32.6], [-0.18, 0.96, 32.24], [-2.06, 8.36, 30.79], [-4.22, 9.87, 30.45], [-3.49, 7.37, 30.09], [-4.48, 8.02, 28.67], [-1.87, 8.21, 28.27], [-3.98, 9.68, 28.05], [-1.1, 5.65, 39.26], [-0.43, 3.16, 39.0], [-2.56, 4.66, 38.8], [-3.53, 5.35, 37.26], [-0.91, 5.51, 36.85], [-0.2, 3.0, 36.54], [-1.14, 3.66, 35.09], [-3.29, 5.18, 34.74], [-0.66, 5.34, 34.38], [-1.61, 6.01, 32.95], [-0.89, 3.48, 32.6], [-3.05, 5.0, 32.24], [0.78, 4.31, 30.79], [-1.36, 5.85, 30.51], [-0.65, 3.29, 30.08], [-1.56, 4.0, 28.64], [0.9, 4.15, 28.32], [-1.1, 5.65, 28.17], [-0.15, 15.07, 39.26], [0.52, 12.58, 39.0], [4.1, 6.01, 38.8], [3.13, 6.69, 37.26], [0.04, 14.93, 36.85], [0.75, 12.42, 36.54], [-0.19, 13.08, 35.09], [3.37, 6.53, 34.74], [0.29, 14.76, 34.38], [5.05, 7.36, 32.95], [0.05, 12.9, 32.59], [3.62, 6.35, 32.23], [1.73, 13.75, 30.79], [-0.42, 15.25, 30.45], [0.28, 12.73, 30.05], [-0.68, 13.41, 28.6], [-3.76, 5.57, 28.34], [-0.07, 15.01, 28.03], [2.71, 11.03, 39.26], [3.38, 8.54, 39.0], [1.25, 10.04, 38.8], [0.28, 10.73, 37.26], [2.9, 10.9, 36.85], [3.6, 8.38, 36.54], [2.66, 9.04, 35.09], [0.52, 10.56, 34.74], [3.14, 10.73, 34.38], [2.2, 11.39, 32.95], [2.92, 8.86, 32.58], [0.77, 10.39, 32.24], [4.59, 9.69, 30.78], [2.44, 11.22, 30.43], [3.17, 8.7, 30.05], [2.22, 9.39, 28.59], [-0.87, 1.45, 28.33], [2.81, 11.03, 28.0]], "largest_force_eV_per_A": 0.052}, "run_times": ["structure search with the learned potential PET-MAD and D3 (228 atoms): 278 s on 16 vCPUs (Intel Xeon).", "r²SCAN+rVV10 potentials and edges of a bulk crystal in our DFT code (12 atoms): 5 s on 16 vCPUs (AMD EPYC).", "HSE06 band edges of a bulk crystal in our DFT code (12 atoms): 12 s on 16 vCPUs (AMD EPYC).", "r²SCAN+rVV10 relaxation of a slab in our DFT code, 3 runs (108 to 228 atoms): 96 to 1,118 s each on 16 vCPUs (Intel Xeon).", "r²SCAN+rVV10 single point of a slab in our DFT code (228 atoms): 534 s on 60 vCPUs (Intel Xeon).", "r²SCAN+rVV10 single point of a slab in our DFT code, 2 runs (108 to 120 atoms): 114 to 148 s each on 16 vCPUs (Intel Xeon)."]}